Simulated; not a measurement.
{"formula": "Ca2MnPt3", "space_group": "R-3m", "property": "plasma frequency and Fermi velocity", "method": {"name": "r²SCAN", "program": "The DFT code and BoltzTraP2 26.3.1", "known_error": "In our tests on 28 metals, its plasma frequencies missed the measured ones by 13% in the median and were mostly too high, most of all in the magnets Fe and FeSn, at 1.7 and 2.6 times the measured."}, "notes": ["BoltzTraP2 interpolated the bands from 266 irreducible k-points. The sums over the Fermi surface are at 300 K, without spin–orbit coupling. The plasma frequency is Drude's, unscreened. All electrons are taken to have one mean free path λ, which isn't calculated. Correlations that make electrons heavier are left out.", "These are the figures of the magnetic order that is given, and can change much with that order.", "The remaining notes are on the crystal's structure and ground state.", "r²SCAN can give a metal moments that are too large, or that the real one lacks, and can choose the wrong order."], "values": {"plasma_frequency_eV": 3.31, "rms_fermi_velocity_1e5_m_per_s": 4.33, "resistivity_times_mean_free_path_1e-16_ohm_m2": 21.2, "lowest_plasma_frequency_eV": 2.49, "highest_plasma_frequency_eV": 3.65, "resistivity_times_mean_free_path_along_best_axis_1e-16_ohm_m2": 17.8, "resistivity_times_mean_free_path_along_worst_axis_1e-16_ohm_m2": 34.3}, "structure": {"cell": {"a": 5.585, "c": 12.476}, "sites": [["Ca", "6c", 0, 0, 0.3751], ["Mn", "3a", 0, 0, 0], ["Pt", "9d", 0.5, 0, 0.5]], "relaxed_in": "r²SCAN", "starting_structure": "a guess, made by putting other elements into another crystal's structure, and relaxing or resizing it with learned potentials"}, "ground_state": {"method": "r²SCAN", "program": "dft", "energy_above_hull_meV_per_atom": 0, "magnetic_order": "antiferromagnetic"}, "notes_on_the_results": {"notes": ["The plasma frequency is 3.65 eV in the ab plane and 2.49 along c, with a root mean square of 3.31. On their own k-mesh, these sums have 0.42 states per eV and atom at the Fermi level.", "The resistivity times λ is 17.8 × 10⁻¹⁶ Ω m² in the ab plane and 34.3 along c, with a harmonic mean of 21.2."]}, "run_times": {"this_property": ["r²SCAN single point with band energies, 5 runs (12 atoms, 392 k-points, spin-polarised): from 22 s (bands at 42 k-points) to 58 s (bands at 320 k-points) on 16 vCPUs (AMD EPYC), summing to 3.4 min.", "BoltzTraP2, band interpolation and Boltzmann transport, 3 runs (12 atoms, 14 bands): from 6 s (42 irreducible k-points) to 8 s (132 irreducible k-points) on 4 vCPUs (Intel Xeon), summing to 21 s.", "Together these used 55 vCPU-minutes."]}}